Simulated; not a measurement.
{"series": "Adsorption of Sn(NMe2)4 on monoclinic ZrO₂(-111)", "what_changes": "how the surface is ended", "about": "These values are gathered from the members' own records, and the series may have further members that aren't given here. A pair of members is compared in the methods that have both. The methods disagree on it if two put it in opposite orders, each by more than any stated margin, and it's otherwise too close to tell if one is within that margin. Signs are counted likewise. A percentage is null where the mean size is within the margin. Agreement between methods doesn't show that they're right.", "quantities": [{"quantity": "adsorption energy, in eV", "methods_and_checks": ["Plane-wave PAW DFT, with one adsorbate in a periodic slab's cell. A learned potential proposed the poses, r²SCAN+rVV10 relaxed the best, and the other functionals took its lowest structure, which they relaxed again on metals and left as it was elsewhere, so another form may be lower in them. Each value is for the lowest structure found in which the adsorbate stays whole, counted from the clean slab and the free adsorbate, and is negative for binding. A member that reacted in every start, or in effect in its lowest structure, is missing. Reactions weren't searched for and no barrier was calculated, so a member with no remark on a lower product may be only metastable too. Members can also differ in their cell, as each one's coverage shows, and unlike surfaces in their slab's thickness and in how fully they're ended."], "members": [{"member": "bare monoclinic ZrO₂(-111)", "note": "0.8 per nm²; N bonded to the surface's Zr at 2.31 Å; its class is unchecked against measurements", "r²SCAN+rVV10": -3.3, "rev-vdW-DF2": -2.68, "RPBE-D3": -2.63, "HSE06-D3": -3.43, "ωB97M-V": -3.46}, {"member": "fluorinated monoclinic ZrO₂(-111), with 18.0 F per nm²", "note": "0.8 per nm²; N bonded to the surface's Zr at 2.33 Å, with 2 Zr–O and 4 Zr–F bonds of the slab opened; counted from a metastable form of the clean slab; its class is unchecked against measurements", "r²SCAN+rVV10": -2.18, "rev-vdW-DF2": -2.16, "RPBE-D3": -2.38, "HSE06-D3": -2.35, "ωB97M-V": -2.23}, {"member": "hydroxylated monoclinic ZrO₂(-111), with 4.5 bridging OH per nm²", "note": "0.8 per nm²; N bonded to the surface's Zr at 2.48 Å, with 1 Zr–O bond of the slab opened; its class is unchecked against measurements", "r²SCAN+rVV10": -2.29, "rev-vdW-DF2": -1.78, "RPBE-D3": -1.94, "HSE06-D3": -2.39, "ωB97M-V": -2.38}], "agreement": {"margin": 0.05, "all methods": {"on_each_member's_sign": {"agree": 3, "disagree": 0}, "on_each_pair's_order": {"agree": 2, "disagree": 1}}, "rev-vdW-DF2 against r²SCAN+rVV10": {"on_each_member's_sign": {"agree": 3, "disagree": 0}, "on_each_pair's_order": {"agree": 2, "disagree": 1}, "mean_difference": 0.383, "mean_absolute_difference_as_percent_of_the_mean_size": 14.8, "mean_absolute_difference_in_changes_between_members_as_percent_of_their_mean_size": 53.6}, "RPBE-D3 against r²SCAN+rVV10": {"on_each_member's_sign": {"agree": 3, "disagree": 0}, "on_each_pair's_order": {"agree": 2, "disagree": 1}, "mean_difference": 0.273, "mean_absolute_difference_as_percent_of_the_mean_size": 15.7, "mean_absolute_difference_in_changes_between_members_as_percent_of_their_mean_size": 77.7}, "HSE06-D3 against r²SCAN+rVV10": {"on_each_member's_sign": {"agree": 3, "disagree": 0}, "on_each_pair's_order": {"agree": 2, "disagree": 0, "too_close_to_tell": 1}, "mean_difference": -0.133, "mean_absolute_difference_as_percent_of_the_mean_size": 5.1, "mean_absolute_difference_in_changes_between_members_as_percent_of_their_mean_size": 6.2}, "ωB97M-V against r²SCAN+rVV10": {"on_each_member's_sign": {"agree": 3, "disagree": 0}, "on_each_pair's_order": {"agree": 3, "disagree": 0}, "mean_difference": -0.1, "mean_absolute_difference_as_percent_of_the_mean_size": 3.9, "mean_absolute_difference_in_changes_between_members_as_percent_of_their_mean_size": 9.8}}}]}